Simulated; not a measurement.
{"series": "Au at the grain boundaries of Pt (fcc)", "what_changes": "the boundary", "about": "These values are gathered from the members' own records, and the series may have further members that aren't given here. A pair of members is compared in the methods that have both. The methods disagree on it if two put it in opposite orders, each by more than any stated margin, and it's otherwise too close to tell if one is within that margin. Signs are counted likewise. A percentage is null where the mean size is within the margin. Agreement between methods doesn't show that they're right.", "quantities": [{"quantity": "segregation energy, in eV: the guest's lowest form at the boundary less its lowest in the bulk, so negative where it's bound", "methods_and_checks": ["In our tests on 14 cases in metals, twice the area moved the lowest segregation energy by 0.04 eV on average (6% of the mean size, and at most 0.20 eV), and the change in the work of separation by 0.05 eV on average (5% of the mean size, and at most 0.39 eV). Harder searches on other potentials found a form over 0.05 eV lower, in the bulk or at the boundary, in none of 40 random cases, and on the faces in 1 of 40. This sort missed its lab check, of segregation energies in metals. Differences between guests' enthalpies in one metal were off by 0.43 eV, or 139% of their measured size. The median of three of our higher-energy boundaries stood for a polycrystal. Ours is the lowest site's energy at 0 K, while a measurement is made hot, and averages over many sites."], "members": [{"member": "Σ9 (221)[1-10] symmetric tilt boundary"}, {"member": "Σ5 (310)[001] symmetric tilt boundary"}, {"member": "Σ5 (210)[001] symmetric tilt boundary"}]}, {"quantity": "change in the ideal work of separation, in eV for each guest, when the boundary is parted into two free faces, with the guest in its lowest form on or just under either face", "methods_and_checks": ["In our tests on 14 cases in metals, twice the area moved the lowest segregation energy by 0.04 eV on average (6% of the mean size, and at most 0.20 eV), and the change in the work of separation by 0.05 eV on average (5% of the mean size, and at most 0.39 eV). Harder searches on other potentials found a form over 0.05 eV lower, in the bulk or at the boundary, in none of 40 random cases, and on the faces in 1 of 40. This sort passed its lab check, of the sign of a guest's effect on cohesion in metals. Most of those measurements are loose, and the size of the change is unchecked."], "members": [{"member": "Σ9 (221)[1-10] symmetric tilt boundary"}, {"member": "Σ5 (310)[001] symmetric tilt boundary"}, {"member": "Σ5 (210)[001] symmetric tilt boundary"}]}]}